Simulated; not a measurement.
{"formula": "Y3Ga5", "space_group": "Cmcm", "property": "Bader charges", "method": {"name": "r²SCAN, with Bader's analysis of the density", "program": "our DFT code", "known_error": "In our tests on over 100 crystals, our DFT code's and VASP's mean charges of an element differed by 0.01 e in the median, and by about 0.3 e at most, in perchlorates, where our DFT code's match a calculation with all the electrons."}, "notes": ["Sites are numbered by element in the order of the structure's list, and are given only where an element's atoms differ by 0.05 e or more.", "A Bader charge is not an oxidation state: in a salt it's usually smaller, and in an alloy it also counts how the atoms share the space.", "Our own script averages the atoms' charges, and gives any maximum of the density on a bond between two like atoms of a non-metal or metalloid to those atoms.", "Electrons between the atoms, as in an electride, count as an atom's unless the density has a maximum there."], "caution": "The crystal's structure or ground state is in some doubt; see the notes after the results.", "values": {"mean_charges_e": {"Y": 1.57, "Ga": -0.94}, "charges_of_unlike_sites_e": {"Ga1": -0.83, "Ga2": -0.95, "Ga3": -0.99}, "mean_basin_volumes_Å3": {"Y": 16.6, "Ga": 23.8}}, "structure": {"cell": {"a": 9.311, "b": 7.571, "c": 9.581}, "sites": [["Y", "4c", 0, 0.1506, 0.25], ["Y", "8e", 0.2987, 0, 0], ["Ga", "4c", 0, 0.5342, 0.25], ["Ga", "8f", 0, 0.1851, 0.5574], ["Ga", "8g", 0.2011, 0.7939, 0.25]], "relaxed_in": "r²SCAN", "starting_structure": "a guess, made by putting other elements into another crystal's structure, and relaxing or resizing it with learned potentials"}, "ground_state": {"method": "r²SCAN", "program": "our DFT code", "energy_above_hull_meV_per_atom": 39, "magnetic_order": "none"}, "notes_on_the_results": {"notes": ["The remaining notes are on the crystal's structure and ground state.", "Another structure of this formula, one built by analogy with a form of Tb₃Ga₅, in space group Pnma, lies 9 meV per atom below the crystal."]}, "run_times": {"this_property": ["Our DFT code, r²SCAN single point with Bader charges (16 atoms, 256 k-points): 18 s on 16 vCPUs (AMD EPYC)."]}}